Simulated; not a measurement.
{"formula": "SrBiF7", "space_group": "P2_1/m", "property": "orbital make-up of the electronic states", "method": {"name": "r²SCAN, with Löwdin's projections of the states", "program": "our DFT code", "known_error": "In our tests on 61 crystals, our DFT code and VASP agreed within 0.05 eV on a centre and 1 point on a share nine times in ten, but another choice of orbitals often changes a share by 10 to 60% of itself, and typically moves a centre by 0.1 eV, or by 0.3 for an early metal's d and 0.7 for a metal's p."}, "notes": ["Our DFT code projects the states on free atoms' orbitals, made orthogonal by Löwdin's method, and our own script averages over energy, so counts and shares are approximate.", "A shell's centre is the mean energy of the middle 80% of its filled states, over all its element's atoms, and its marks are the means around their 10% and 90% points. Its count includes its share of the bonds, so a formally empty shell has one too.", "What a shell has below the lowest energy that is counted, as in the 2s bands of N, O and F, is left out, so its count can be short.", "Energies are from the valence-band top, and states are counted down to −12 eV, or −17 for Bi 6s. A shell may have gaps between its marks, so its centre is a mean and needn't be a level. Weight in a distant band can pull a mark far out, and the centre too.", "The shares of the highest filled and the lowest empty state are means over any states that are degenerate with them. Those within 0.3 eV can differ, since a flatter band nearby can outweigh that state.", "The rest of the states lies in shells that aren't named, such as most elements' outer s, or in no orbital, as between the atoms. Most metals' empty p shells aren't projected on, so their neighbours' counts and shares take in part of that weight.", "The empty d shell of Sr is projected on for the shares, and not for the counts.", "The d shell of Sr is wide enough to take in part of the neighbours' states, so its weight in the filled states can be too high.", "These states are calculated without spin–orbit coupling, which would split Bi 6p.", "The remaining notes are on the crystal's structure and ground state.", "The gap of a halide in r²SCAN is typically 25 to 35% too narrow, by our tests."], "structure": {"cell": {"a": 4.922, "b": 7.392, "c": 6.813, "beta": 94.42}, "sites": [["Sr", "2e", 0.0373, 0.25, 0.3135], ["Bi", "2e", 0.4637, 0.25, 0.7824], ["F", "2e", 0.1445, 0.25, 0.9541], ["F", "2e", 0.5956, 0.25, 0.5014], ["F", "2e", 0.6415, 0.25, 0.068], ["F", "4f", 0.1884, 0.0728, 0.6334], ["F", "4f", 0.3121, 0.5202, 0.2051]], "relaxed_in": "r²SCAN", "starting_structure": "a guess, made by putting other elements into another crystal's structure, and relaxing or resizing it with learned potentials"}, "values": {"filled_shells": {"Bi 6s": {"electrons_per_atom": 0.9, "centre_eV": -8.0, "lower_mark_eV": -8.1, "upper_mark_eV": -7.9}, "Bi 6p": {"electrons_per_atom": 0.8, "centre_eV": -3.62, "lower_mark_eV": -3.9, "upper_mark_eV": -2.8}, "F 2p": {"electrons_per_atom": 5.6, "centre_eV": -1.46, "lower_mark_eV": -3.4, "upper_mark_eV": -0.3}}, "shares_within_0.3_eV_of_the_valence_band_top_percent": {"F 2p": 99}, "shares_within_0.3_eV_of_the_conduction_band_bottom_percent": {"F 2p": 50, "Bi 6s": 36, "Sr 4d": 1, "the rest": 13}, "shares_of_the_highest_filled_state_percent": {"F 2p": 100}, "shares_of_the_lowest_empty_state_percent": {"F 2p": 47, "Bi 6s": 35, "the rest": 19}}, "ground_state": {"method": "r²SCAN", "program": "our DFT code", "energy_above_hull_meV_per_atom": 0, "magnetic_order": "none"}, "run_times": {"this_property": ["Our DFT code, r²SCAN single point with density of states, 2 runs (18 atoms, 80 k-points, 768-point k-mesh for the density of states): 31 to 37 s each on 16 vCPUs (AMD EPYC).", "Of these, the runs added for the analysis of the shells (methods run: r²SCAN) used 9.9 vCPU-minutes.", "Of these, the runs added for the analysis of the band edges (methods run: r²SCAN) used 8.3 vCPU-minutes.", "A calculation may also rest on runs that weren't added for it."]}}